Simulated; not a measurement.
{"series": "Adsorption of SiCl2 on monoclinic HfO₂(-111)", "what_changes": "how the surface is ended", "about": "These values are gathered from the members' own records, and the series may have further members that aren't given here. A pair of members is compared in the methods that have both. The methods disagree on it if two put it in opposite orders, each by more than any stated margin, and it's otherwise too close to tell if one is within that margin. Signs are counted likewise. A percentage is null where the mean size is within the margin. Agreement between methods doesn't show that they're right.", "quantities": [{"quantity": "adsorption energy, in eV", "methods_and_checks": ["Plane-wave PAW DFT, with one adsorbate in a periodic slab's cell. A learned potential proposed the poses, r²SCAN+rVV10 relaxed the best, and the other functionals took its lowest structure, which they relaxed again on metals and left as it was elsewhere, so another form may be lower in them. Each value is for the lowest structure found in which the adsorbate stays whole, counted from the clean slab and the free adsorbate, and is negative for binding. A member that reacted in every start, or in effect in its lowest structure, is missing. Reactions weren't searched for and no barrier was calculated, so a member with no remark on a lower product may be only metastable too. Members can also differ in their cell, as each one's coverage shows, and unlike surfaces in their slab's thickness and in how fully they're ended."], "members": [{"member": "bare monoclinic HfO₂(-111)", "note": "0.8 per nm²; Cl bonded to the surface's Hf at 2.64 Å; its class is unchecked against measurements", "r²SCAN+rVV10": -3.16, "rev-vdW-DF2": -2.75, "RPBE-D3": -2.49, "HSE06-D3": -3.32, "ωB97M-V": -3.23}, {"member": "fluorinated monoclinic HfO₂(-111), with 18.3 F per nm²", "note": "0.8 per nm²; Cl bonded to the surface's Hf at 2.72 Å, with 1 Hf–F bond of the slab opened; counted from a metastable form of the clean slab; its class is unchecked against measurements", "r²SCAN+rVV10": -0.71, "rev-vdW-DF2": -0.49, "RPBE-D3": -0.28, "HSE06-D3": -0.86, "ωB97M-V": -0.76}, {"member": "hydroxylated monoclinic HfO₂(-111), with 2.3 terminal OH and 2.3 bridging OH per nm²", "note": "0.8 per nm²; Si bonded to the surface's O at 1.75 Å; the search also met a lower product of a reaction, at -3.16 eV in r²SCAN+rVV10; its class is unchecked against measurements", "r²SCAN+rVV10": -2.44, "rev-vdW-DF2": -2.05, "RPBE-D3": -1.86, "HSE06-D3": -2.56, "ωB97M-V": -2.38}], "agreement": {"margin": 0.05, "all methods": {"on_each_member's_sign": {"agree": 3, "disagree": 0}, "on_each_pair's_order": {"agree": 3, "disagree": 0}}, "rev-vdW-DF2 against r²SCAN+rVV10": {"on_each_member's_sign": {"agree": 3, "disagree": 0}, "on_each_pair's_order": {"agree": 3, "disagree": 0}, "mean_difference": 0.34, "mean_absolute_difference_as_percent_of_the_mean_size": 16.2, "mean_absolute_difference_in_changes_between_members_as_percent_of_their_mean_size": 7.8}, "RPBE-D3 against r²SCAN+rVV10": {"on_each_member's_sign": {"agree": 3, "disagree": 0}, "on_each_pair's_order": {"agree": 3, "disagree": 0}, "mean_difference": 0.56, "mean_absolute_difference_as_percent_of_the_mean_size": 26.6, "mean_absolute_difference_in_changes_between_members_as_percent_of_their_mean_size": 9.8}, "HSE06-D3 against r²SCAN+rVV10": {"on_each_member's_sign": {"agree": 3, "disagree": 0}, "on_each_pair's_order": {"agree": 3, "disagree": 0}, "mean_difference": -0.143, "mean_absolute_difference_as_percent_of_the_mean_size": 6.8, "mean_absolute_difference_in_changes_between_members_as_percent_of_their_mean_size": 1.6}, "ωB97M-V against r²SCAN+rVV10": {"on_each_member's_sign": {"agree": 3, "disagree": 0}, "on_each_pair's_order": {"agree": 3, "disagree": 0}, "mean_difference": -0.02, "mean_absolute_difference_as_percent_of_the_mean_size": 2.9, "mean_absolute_difference_in_changes_between_members_as_percent_of_their_mean_size": 5.3}}}]}